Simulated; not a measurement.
{"material": "amorphous Ge₃₂Se₄₄.₉S₂₃.₁", "family": "chalcogenide glasses", "design": {"Ge": 32, "As": 0, "Sb": 0, "Si": 0, "Ga": 0, "chalcogens": {"Se": 66, "S": 34}}, "nominal_atomic_percent": {"Ge": 32, "Se": 44.88, "S": 23.12}, "method": "One small cell of this glass, which a learned potential quenched from the melt. r²SCAN-D3 in the DFT code relaxed the atoms without spin, in a cell whose volume the potential had set, and HSE06 was run on the result. A gap lies between a cell's highest filled and lowest empty levels at Γ. The gap without tail states leaves about four orbitals per hundred atoms out of each band. The formation energy is from the elements' crystals, with no correction. The quench is many orders of magnitude faster than any real melt's, and the glass has no hydrogen or pores, so a deposited film may be denser or lighter. This composition may crystallise or unmix when it is really melted. In tests r²SCAN-D3 lowered the potential's resting cells by 20 to 75 meV/atom, so the potential's structures are approximate.", "check_against_measurements": "None of these values has been checked against measurements.", "atoms_in_the_cell": {"Ge": 25, "S": 18, "Se": 35}, "shows_crystalline_order": false, "formation_energy_ev_per_atom": -0.212, "r2scan_gap_ev": 1.035, "r2scan_gap_without_tail_states_ev": 1.918, "hse06_gap_ev": 1.5, "hse06_gap_without_tail_states_ev": 2.536, "relaxation": {"converged": true, "steps": 11, "energy_change_ev": -0.91, "largest_force_left_ev_per_angstrom": 0.046}, "structure_from_the_learned_potential": {"cubic_cell_side_angstrom": 13.557, "positions_angstrom": {"Ge": [[13.098, 9.992, 13.078], [6.931, 12.227, 11.455], [3.592, 11.858, 12.025], [9.523, 6.681, 2.663], [12.699, 2.571, 0.798], [10.16, 2.763, 8.331], [10.438, 11.635, 11.338], [8.77, 9.381, 6.923], [13.122, 2.089, 8.286], [1.582, 1.83, 3.416], [4.889, 9.148, 6.736], [4.812, 5.696, 5.853], [11.822, 8.985, 5.823], [11.799, 5.67, 9.233], [9.168, 11.07, 4.142], [4.998, 6.151, 8.737], [11.172, 8.574, 2.491], [1.949, 4.4, 0.911], [5.328, 9.118, 10.512], [0.454, 3.782, 11.301], [12.386, 9.319, 9.483], [4.068, 12.24, 8.343], [2.33, 1.006, 6.226], [9.399, 4.025, 1.413], [6.356, 4.993, 2.662]], "S": [[12.293, 5.139, 11.494], [10.077, 10.516, 2.191], [11.474, 1.597, 9.728], [1.715, 2.997, 5.339], [11.907, 11.906, 13.01], [7.566, 9.78, 4.955], [2.837, 2.484, 1.673], [9.646, 1.035, 4.347], [7.4, 3.175, 1.883], [10.455, 4.694, 3.266], [2.546, 13.534, 4.244], [12.912, 8.793, 3.899], [13.33, 4.662, 1.285], [5.203, 13.412, 12.19], [3.675, 4.804, 7.591], [1.132, 3.406, 9.17], [1.279, 10.524, 0.89], [7.479, 6.613, 3.682]], "Se": [[9.132, 9.671, 11.711], [11.793, 3.173, 6.632], [4.185, 9.615, 12.52], [5.708, 5.498, 10.853], [10.431, 2.371, 0.111], [8.321, 2.434, 5.462], [1.893, 12.462, 0.082], [7.538, 10.689, 13.141], [10.654, 7.821, 9.93], [6.248, 11.11, 9.331], [3.29, 11.002, 6.495], [4.312, 0.947, 7.576], [2.448, 4.733, 12.175], [5.022, 3.947, 4.304], [10.077, 7.437, 6.023], [12.927, 1.275, 2.774], [8.283, 1.495, 7.619], [11.649, 11.568, 9.304], [6.753, 6.376, 7.142], [2.384, 12.118, 10.004], [0.24, 1.709, 12.439], [10.706, 11.166, 6.002], [0.569, 9.141, 11.094], [0.507, 0.063, 7.451], [3.013, 6.221, 2.016], [3.798, 7.65, 5.037], [7.028, 7.492, 11.026], [9.063, 6.108, 0.351], [13.546, 8.81, 7.448], [8.911, 13.48, 11.11], [8.144, 13.162, 3.604], [3.67, 8.158, 9.027], [12.128, 8.026, 0.383], [9.455, 4.752, 9.298], [5.066, 5.974, 0.89]]}}, "structure_relaxed_by_dft": {"cubic_cell_side_angstrom": 13.557, "positions_angstrom": {"Ge": [[13.021, 10.064, 13.057], [6.829, 12.275, 11.717], [3.436, 12.022, 12.184], [9.676, 6.539, 2.665], [12.839, 2.423, 0.828], [10.233, 2.621, 8.337], [10.307, 11.582, 11.374], [8.571, 9.431, 6.86], [13.185, 1.906, 8.231], [1.83, 1.699, 3.327], [5.018, 9.328, 6.763], [4.807, 5.983, 5.771], [11.715, 9.042, 5.803], [11.757, 5.603, 9.234], [9.038, 11.073, 4.057], [4.933, 6.184, 8.682], [11.161, 8.513, 2.461], [2.104, 4.335, 0.826], [5.11, 9.242, 10.535], [0.488, 3.666, 11.256], [12.244, 9.309, 9.462], [3.937, 12.421, 8.474], [2.462, 0.929, 6.144], [9.494, 3.872, 1.502], [6.468, 5.1, 2.648]], "S": [[12.382, 5.041, 11.475], [9.95, 10.342, 2.15], [11.604, 1.448, 9.722], [1.83, 2.897, 5.255], [11.788, 11.947, 13.016], [7.349, 9.951, 4.904], [3.069, 2.444, 1.623], [9.624, 1.071, 4.265], [7.429, 3.171, 1.995], [10.595, 4.594, 3.309], [2.834, 13.451, 4.193], [12.848, 8.8, 3.902], [13.508, 4.485, 1.392], [5.159, 13.493, 12.466], [3.553, 5.021, 7.416], [1.236, 3.119, 9.203], [1.16, 10.517, 0.918], [7.667, 6.702, 3.647]], "Se": [[9.042, 9.601, 11.85], [11.844, 2.986, 6.607], [3.955, 9.727, 12.529], [5.571, 5.727, 10.89], [10.534, 2.147, 0.317], [8.247, 2.2, 5.546], [1.89, 12.519, 0.392], [7.442, 10.652, 13.273], [10.551, 7.778, 9.857], [6.066, 11.267, 9.476], [3.254, 11.084, 6.694], [4.394, 1.043, 7.589], [2.561, 4.57, 12.079], [5.053, 4.186, 4.305], [10.01, 7.503, 5.957], [13.224, 0.982, 2.667], [8.448, 1.191, 7.653], [11.329, 11.491, 9.27], [6.723, 6.449, 7.162], [2.296, 12.519, 10.179], [0.318, 1.597, 12.44], [10.537, 11.201, 5.941], [0.473, 9.291, 11.052], [0.618, 13.486, 7.293], [3.042, 6.271, 1.855], [3.871, 7.994, 5.029], [6.914, 7.668, 10.819], [9.227, 5.938, 0.372], [13.457, 9.097, 7.414], [8.799, 13.458, 11.189], [8.346, 13.186, 3.188], [3.65, 8.254, 8.937], [12.123, 8.038, 0.342], [9.439, 4.574, 9.274], [5.163, 6.151, 0.903]]}}, "run_times": ["a learned potential's quench at 0.5 K/ps in LAMMPS, 4 melts to a run, 4 runs (399 to 401 atoms): 4,319 to 4,826 s each on 4 vCPUs (Intel Xeon).", "a learned potential's quench of 6 small cells in LAMMPS (78 atoms): 209 s on 4 vCPUs (AMD EPYC).", "r²SCAN-D3 relaxation, 6 runs (78 atoms): 96 to 298 s each on 16 vCPUs (AMD EPYC, Intel Xeon).", "r²SCAN-D3 single point, 6 runs (78 atoms): 8 to 19 s each on 16 vCPUs (AMD EPYC).", "HSE06 single point, 6 runs (78 atoms): 25 to 57 s each on 16 vCPUs (AMD EPYC, Intel Xeon)."]}